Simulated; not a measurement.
{"series": "Adsorption of the fluorocarbons on bare NiSi(010), in the setting Pnma, whose b is the shortest axis", "what_changes": "the carbon frame", "about": "These values are gathered from the members' own records, and the series may have further members that aren't given here. A pair of members is compared in the methods that have both. The methods disagree on it if two put it in opposite orders, each by more than any stated margin, and it's otherwise too close to tell if one is within that margin. Signs are counted likewise. A percentage is null where the mean size is within the margin. Agreement between methods doesn't show that they're right.", "quantities": [{"quantity": "adsorption energy, in eV", "methods_and_checks": ["Plane-wave PAW DFT, with one adsorbate in a periodic slab's cell. A learned potential proposed the poses, r²SCAN+rVV10 relaxed the best, and the other functionals took its lowest structure, which they relaxed again on metals and left as it was elsewhere, so another form may be lower in them. Each value is for the lowest structure found in which the adsorbate stays whole, counted from the clean slab and the free adsorbate, and is negative for binding. A member that reacted in every start, or in effect in its lowest structure, is missing. Reactions weren't searched for and no barrier was calculated, so a member with no remark on a lower product may be only metastable too. Members can also differ in their cell, as each one's coverage shows, and unlike surfaces in their slab's thickness and in how fully they're ended."], "members": [{"member": "CF4", "note": "0.9 per nm²; no bond to the surface; counted from a metastable form of the clean slab; its class is unchecked against measurements", "r²SCAN+rVV10": -0.21, "rev-vdW-DF2": -0.14, "vdW-DF2": -0.16}, {"member": "C4F6", "note": "0.9 per nm²; C bonded to the surface's Si at 1.97 Å; counted from a metastable form of the clean slab; the search also met a lower product of a reaction, at -4.71 eV in r²SCAN+rVV10; its class is unchecked against measurements; its own record has a doubt", "r²SCAN+rVV10": -2.75, "rev-vdW-DF2": -2.28, "vdW-DF2": -1.73}, {"member": "C4F8", "note": "0.9 per nm²; no bond to the surface; counted from a metastable form of the clean slab; the search also met a lower product of a reaction, at -4.18 eV in r²SCAN+rVV10; its class is unchecked against measurements", "r²SCAN+rVV10": -0.38, "rev-vdW-DF2": -0.27, "vdW-DF2": -0.31}], "agreement": {"margin": 0.05, "all methods": {"on_each_member's_sign": {"agree": 3, "disagree": 0}, "on_each_pair's_order": {"agree": 3, "disagree": 0}}, "rev-vdW-DF2 against r²SCAN+rVV10": {"on_each_member's_sign": {"agree": 3, "disagree": 0}, "on_each_pair's_order": {"agree": 3, "disagree": 0}, "mean_difference": 0.217, "mean_absolute_difference_as_percent_of_the_mean_size": 19.5, "mean_absolute_difference_in_changes_between_members_as_percent_of_their_mean_size": 15.7}, "vdW-DF2 against r²SCAN+rVV10": {"on_each_member's_sign": {"agree": 3, "disagree": 0}, "on_each_pair's_order": {"agree": 3, "disagree": 0}, "mean_difference": 0.38, "mean_absolute_difference_as_percent_of_the_mean_size": 34.1, "mean_absolute_difference_in_changes_between_members_as_percent_of_their_mean_size": 38.2}}}]}